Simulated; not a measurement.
{"title": "Electromigration barriers: the Co antisite with a vacancy in CoSi2", "crystal": {"formula": "CoSi2", "structure": "fluorite", "space group": "Fm-3m (225)", "r²SCAN conventional cell's edges in Å, and its angles": [5.316, 5.316, 5.316, 90.0, 90.0, 90.0]}, "method": "Plane-wave PAW DFT in our DFT code, in a periodic cell of 96 sites, at the perfect crystal's lattice at 0 K, with no spin–orbit coupling or zero-point energy. The learned potential PET-MAD proposed the starting structures, and gives none of the values. Structures and vibrations are r²SCAN's, with collinear spin in a defect's cell, started on its Co, with 0.25 eV of Gaussian smearing and k-points about 0.21 Å⁻¹ apart. Energies are single points on an interpolated mesh that is three times as fine, extrapolated from 0.15 eV of smearing to none, each with a search for lower electronic and magnetic states at 0.42 Å⁻¹. PBEsol and RPBE take those structures, scaled to their own volumes of the crystal. The smooth cutoff's middle is 510 eV in r²SCAN and 390 eV in the others. Each energy is corrected to zero pressure, by r²SCAN's stress and bulk modulus. The vibrations of form 2, form 3 and form 4 were run separately, in 43 minutes on an H100, and aren't among its listed runs.", "lab_check": "This method missed its lab check. The main method differed from the measured values of 12 energies of vacancies' formation and migration by 12% on average; 5 elements' activation energies of self-diffusion by 3% on average; 5 elements' diffusion coefficients at high temperatures by a factor of 6.9 on average (all too low); 7 tracers' activation energies in compounds by 27% on average (5 too high); and 4 tracers' diffusion coefficients in compounds by a factor of 110 on average (all too low). Those are in Al, Co, Cu, Mo, MoSi2, Ni2Si, Ni3Al, NiAl, TiAl and W, and we found no firm value for Ru, Rh or Ir. Only the compounds' tracers were outside our limits. Compounds were taken as exactly stoichiometric, though a slight excess of one element can move their energies by more than these misses.", "our_tests": "In r²SCAN, in five or six crystals of high symmetry, cells of over twice the size moved 24 single defects' formation energies by 2% on average (0.13 eV at most), and 10 vacancies' barriers by 2% (0.08 eV). One of those cells' 9 searches for an interstitial missed its lowest form, by 0.2 eV. Denser k-points moved such energies by under 1% on average, and prefactors by up to threefold. A second search, on another potential, repeated 20 of 20 defects' barriers, and VASP's single points differed on 13 by under 1% on average (0.04 eV at most). A search can still miss a lower form or route. ", "about": "As this defect travels it carries 1 Co atom with it and 2 Si atoms the other way. A migration barrier is the highest saddle of the lowest route found on which the defect advances without end, over the lowest form that has the same atoms, which needn't lie on that route. How much it carries depends on its number too, so the activation energy adds its formation energy, with atoms taken from or given to the bulk. That is an effective energy at 300 °C, with the chemical potentials that the bulk's single defects set at the exact composition. Rates are from classical harmonic transition-state theory, with the forms in equilibrium with each other, and are poor for barriers under about 0.15 eV. All methods use r²SCAN's vibrations of all the free atoms, in which any mode under 1.0 THz counts as that, but for a saddle's unstable one. Diffusion is that of a walk on the listed hops. A hop with no prefactor of its own takes that of r²SCAN's limiting one, and a form with no vibrations of its own takes the entropy of r²SCAN's lowest. The walk's count of parallel paths can be threefold off. The temperatures stand for a working chip, an accelerated test and the hottest step in making its wiring, at zero pressure. The current's force isn't calculated here. Lengths are in Å, volumes in Å³, charges in e and moments in μB. Bader charges are rough, and are left out where the program found their basins unstable. In r²SCAN the Co antisite with a vacancy rests at 0 K as 2 × Si vacancy and Co interstitial, which is 0.05 eV lower, and its barrier counts from there.", "search": {"about": "The potential tried hops of near atoms of either element into an empty site, and of two in a chain where one alone fell back. The defect had to stay within about 5 Å across, with at most three further misplaced atoms or empty sites. It sought no saddle over 7 eV. r²SCAN screened the likely hops by single points, and refined the lowest routes by climbing-image elastic bands.", "on the potential": {"forms": 212, "elastic bands": 727}, "in r²SCAN": {"single points": 43, "relaxations": 6, "elastic bands": 3}}, "effective formation energy of its lowest form, eV": {"r²SCAN": 4.56, "PBEsol": 4.73, "RPBE": 3.89, "spread": "0.85 eV, or 19% of their mean size"}, "binding energy of form 1 against its parts far apart (2 × Si vacancy and Co interstitial), in eV, positive if bound": {"r²SCAN": 0.87, "PBEsol": 0.86, "RPBE": 0.81}, "supercell": [[0.0, 10.6311, 0.0], [0.0, 0.0, 10.6311], [10.6311, 0.0, 0.0]], "perfect crystal, in r²SCAN": {"Si": {"mean Bader charge": 0.58, "mean Bader volume": 12.1}, "Co": {"mean Bader charge": -1.16, "mean Bader volume": 13.4}}, "forms, with energies over each method's lowest": [{"form": 1, "energy, eV": {"r²SCAN": 0.0, "PBEsol": 0.0, "RPBE": 0.0}, "in r²SCAN": {"parts": [{"part": "Si vacancy", "neighbours": {"Co": "1 at 2.12, 2 at 2.17, 1 at 2.25", "Si": "1 at 2.65, 3 at 2.69, 2 at 2.71"}, "neighbours in the perfect cell": {"Co": "4 at 2.30", "Si": "6 at 2.66"}, "neighbours' mean Bader charges": {"Co": -0.81, "Si": 0.53}}, {"part": "Si vacancy", "neighbours": {"Co": "1 at 2.12, 2 at 2.17, 1 at 2.25", "Si": "1 at 2.65, 3 at 2.69, 2 at 2.71"}, "neighbours in the perfect cell": {"Co": "4 at 2.30", "Si": "6 at 2.66"}, "neighbours' mean Bader charges": {"Co": -0.81, "Si": 0.53}}, {"part": "Co interstitial", "neighbours": {"Si": "2 at 2.33, 2 at 2.36, 2 at 2.40", "Co": "1 at 2.56, 4 at 2.58, 1 at 2.61"}, "Bader charge": -0.19, "Bader volume": 11.1}], "the parts' distances from each other": [3.76, 2.33, 2.33], "structure": {"elements, in order": "Si62Co33", "positions": [[9.3585, 4.0427, 4.0147], [1.3399, 6.6554, 3.9814], [9.3396, 1.2915, 4.0043], [1.3345, 3.9751, 6.6451], [1.3116, 1.3412, 1.3202], [4.025, 3.9366, 3.9398], [4.0039, 3.974, 1.3203], [6.6941, 6.6061, 3.9399], [6.6569, 6.6272, 1.3202], [9.2522, 9.3407, 3.94], [9.2893, 9.3195, 1.3203], [1.2903, 1.3785, 3.94], [3.9881, 1.3254, 3.9716], [6.6512, 3.9797, 6.6325], [6.607, 4.0239, 4.0048], [9.2908, 6.65, 6.6452], [9.3054, 6.6427, 3.9714], [1.3211, 9.31, 6.6639], [6.6484, 1.3328, 6.6384], [9.2621, 3.9466, 9.314], [9.2982, 3.9825, 6.6384], [1.276, 6.5915, 9.3805], [9.296, 1.335, 9.3071], [1.3818, 3.9817, 1.3402], [1.3201, 6.6358, 1.3556], [3.9755, 9.2909, 3.9816], [3.9953, 9.3109, 1.3557], [6.5882, 1.2724, 4.0152], [1.3272, 3.9899, 3.9715], [3.9946, 6.6365, 6.6638], [3.9787, 6.6522, 4.0009], [6.6559, 9.2964, 6.6453], [6.641, 9.3035, 3.9716], [9.2954, 1.3356, 6.6326], [1.3426, 1.3206, 6.6451], [3.9807, 3.9809, 9.2901], [3.9729, 3.9946, 6.6449], [6.6502, 6.6502, 9.2901], [6.6363, 6.658, 6.645], [9.2962, 9.2964, 9.2901], [9.3102, 9.2884, 6.645], [1.3346, 1.3346, 9.2902], [4.025, 1.3359, 9.3243], [6.6151, 4.0153, 1.2619], [6.6507, 3.9803, 9.307], [9.2971, 6.6971, 1.3401], [9.2953, 6.606, 9.324], [1.3267, 9.3042, 1.3366], [1.3365, 9.2942, 4.0009], [3.981, 1.3402, 6.6452], [1.3349, 6.6504, 6.6609], [4.0397, 9.3551, 9.3807], [3.9805, 9.2959, 6.6612], [6.6847, 1.3691, 9.3144], [1.2907, 3.9797, 9.3239], [3.9887, 6.6423, 1.3365], [3.9665, 6.6646, 9.2953], [6.6494, 9.2491, 1.3398], [6.6513, 9.3407, 9.3244], [9.3311, 1.2995, 1.262], [1.3491, 9.282, 9.2955], [3.9333, 1.3337, 1.3401], [5.4114, 0.0961, 0.1217], [7.9738, 2.658, 0.0863], [7.9036, 0.0827, 2.5824], [0.0213, -0.0214, -0.0283], [2.6576, 2.6579, -0.0095], [5.2942, 5.3368, -0.0284], [7.9733, 7.9732, -0.0095], [2.625, 0.0143, 2.6669], [5.398, 2.588, 2.5825], [8.0424, 5.2328, 2.5825], [5.2979, -0.0178, 5.3292], [7.9735, 2.6576, 5.2594], [7.9798, 0.0149, 7.9654], [-0.0958, 5.2196, 0.1211], [2.6578, 7.9734, 0.0197], [-0.0825, 2.7268, 2.5824], [2.6904, 5.301, 2.6667], [5.3299, 7.9406, 2.6667], [-0.0031, 0.0029, 5.2938], [2.6577, 2.6576, 5.2797], [5.3185, 5.3124, 5.2936], [7.9733, 7.9732, 5.2797], [2.6891, 0.0011, 8.0041], [5.3305, 2.6642, 7.9653], [7.9668, 5.3004, 7.9652], [-0.0147, 8.006, 2.6667], [0.0175, 5.3331, 5.329], [2.6577, 7.9732, 5.3356], [-0.015, 2.6511, 7.9653], [2.6267, 5.3144, 8.0036], [5.3168, 8.0045, 8.0039], [-0.0011, 7.9422, 8.0038], [7.9728, 2.6579, 2.7005]]}}}, {"form": 2, "energy, eV": {"r²SCAN": 0.04, "PBEsol": 0.01, "RPBE": 0.04}, "in r²SCAN": {"parts": ["Si vacancy", "Si vacancy", {"part": "Co interstitial", "neighbours": {"Si": "2 at 2.31, 4 at 2.36", "Co": "2 at 2.53, 4 at 2.57"}}], "the parts' distances from each other": [2.66, 2.39, 2.39], "its vibrations' entropy over form 1's, with thermal expansion, in k": -1.6, "its share of these defects at 300 °C": 0.04}}, {"form": 3, "energy, eV": {"r²SCAN": 0.05, "PBEsol": 0.39, "RPBE": 0.33}, "in r²SCAN": {"parts": ["Si vacancy", {"part": "Co on Si's site", "moment": 1.7}], "the parts' distances from each other, from an antisite's lattice site": [3.76], "its vibrations' entropy over form 1's, with thermal expansion, in k": 0.4, "its share of these defects at 300 °C": 0.49}}, {"form": 4, "energy, eV": {"r²SCAN": 0.1, "PBEsol": 0.1, "RPBE": 0.08}, "in r²SCAN": {"parts": ["Si vacancy", "Si vacancy", {"part": "Co interstitial", "neighbours": {"Si": "6 at 2.37", "Co": "6 at 2.58"}}], "the parts' distances from each other": [4.6, 2.3, 2.3], "its vibrations' entropy over form 1's, with thermal expansion, in k": 0.3, "its share of these defects at 300 °C": 0.02}}, {"form": 5, "energy, eV": {"r²SCAN": 0.13, "PBEsol": 0.43, "RPBE": 0.37}, "in r²SCAN": {"parts": ["Si vacancy", {"part": "Co on Si's site", "moment": 1.73}], "the parts' distances from each other, from an antisite's lattice site": [4.6]}}, {"form": 6, "energy, eV": {"r²SCAN": 0.18, "PBEsol": 0.56, "RPBE": 0.48}, "in r²SCAN": {"parts": ["Si vacancy", {"part": "Co on Si's site", "moment": 1.74}], "the parts' distances from each other, from an antisite's lattice site": [2.66]}}], "hops, with energies likewise": [{"hop": 1, "from form": 2, "to form": 1, "moves": ["Si goes 2.7 Å along about ⟨010⟩, from Si's site to Si's site"], "saddle, eV": {"r²SCAN": 1.35, "PBEsol": 1.13, "RPBE": 1.11}}, {"hop": 2, "from form": 1, "to form": 4, "moves": ["Si goes 2.71 Å along about ⟨001⟩, from Si's site to Si's site"], "saddle, eV": {"r²SCAN": 1.51, "PBEsol": 1.35, "RPBE": 1.25}}, {"hop": 3, "from form": 6, "to form": 2, "moves": ["Co goes 2.38 Å along about ⟨11-1⟩, from Si's site to off the sites"], "saddle, eV": {"r²SCAN": 1.59, "PBEsol": 2.01, "RPBE": 1.76}, "r²SCAN Vineyard prefactor from form 1, THz": 14.0}], "directions": {"in any direction": {"the hops in one period of r²SCAN's route, each in some orientation and sense": [3, 1, 1, 1, 1, 3], "limiting hop": {"r²SCAN": 3, "PBEsol": 3, "RPBE": 3}, "migration barrier, eV": {"r²SCAN": 1.59, "PBEsol": 2.01, "RPBE": 1.76, "spread": "0.42 eV, or 24% of their mean size"}, "each method's limiting saddle over the plain Co antisite with a vacancy, eV": {"r²SCAN": 1.55, "PBEsol": 1.62, "RPBE": 1.43}, "activation energy, with its formation, eV": {"r²SCAN": 6.16, "PBEsol": 6.75, "RPBE": 5.65, "spread": "1.10 eV, or 18% of their mean size"}, "r²SCAN migration volume": 5.5, "rates": {"r²SCAN unstable mode, i THz": 3.6, "r²SCAN Vineyard prefactor from form 1, in the fixed cell, THz": 14.0, "prefactor with thermal expansion, as used, THz": 140.0, "log10 of the passages over one such saddle each way, per second, over the number of defects in the lowest form": {"100 °C": {"r²SCAN": -7.4, "PBEsol": -13.1, "RPBE": -9.7, "spread": 5.7}, "300 °C": {"r²SCAN": 0.1, "PBEsol": -3.6, "RPBE": -1.4, "spread": 3.7}, "400 °C": {"r²SCAN": 2.2, "PBEsol": -0.9, "RPBE": 0.9, "spread": 3.1}}}, "log10 of the defect's own diffusion coefficient at 300 °C, in cm²/s": {"r²SCAN": -15.9, "PBEsol": -19.3, "RPBE": -17.1}, "limiting saddle, in r²SCAN": {"moving atoms": [{"element": "Co", "off the straight line": 0.34, "neighbours": {"Co": "2 at 2.20, 1 at 2.39", "Si": "2 at 2.45, 2 at 2.83"}, "Bader charge": 0.23, "Bader volume": 13.2, "moment": 1.79}], "structure": {"elements, in order": "Si62Co33", "positions": [[9.2783, 3.9626, 3.9693], [9.2679, 3.9522, 1.3417], [1.3251, 6.6406, 4.0196], [9.3708, 1.3244, 3.9824], [1.3003, 3.9678, 6.6605], [1.3195, 1.3292, 1.313], [3.9468, 4.0372, 4.0122], [3.9646, 4.0219, 1.3244], [6.6455, 6.6436, 3.994], [6.6449, 6.635, 1.313], [9.3528, 9.2623, 4.0122], [9.3375, 9.28, 1.3243], [1.3281, 1.3298, 3.994], [3.9461, 1.3452, 3.9528], [6.6247, 3.9576, 6.6164], [6.64, 4.0551, 3.9824], [9.2834, 6.6157, 6.6605], [9.314, 6.6416, 3.9915], [1.348, 9.2988, 6.6614], [6.6388, 1.3231, 6.6658], [9.2169, 3.9013, 9.3685], [9.2289, 3.9133, 6.5863], [1.3155, 6.6309, 9.3144], [9.2647, 1.3074, 9.3329], [1.3295, 3.9976, 1.3167], [1.3209, 6.6363, 1.2887], [3.9931, 9.3085, 3.9646], [3.9797, 9.2952, 1.3363], [1.3262, 3.9983, 3.9915], [3.9834, 6.6634, 6.6614], [3.9757, 6.6474, 3.9899], [6.6494, 9.3283, 6.6], [6.6608, 9.2616, 3.9528], [9.2732, 1.309, 6.6164], [1.329, 1.3367, 6.6601], [3.9755, 3.9982, 9.2865], [3.9752, 3.9973, 6.6523], [6.6429, 6.6477, 9.2816], [6.6524, 6.6445, 6.6601], [9.3138, 9.2909, 9.2865], [9.3129, 9.2907, 6.6523], [1.3323, 1.3273, 9.2816], [3.9986, 1.3262, 9.3191], [6.6257, 4.0358, 1.3507], [6.6231, 3.949, 9.333], [9.3132, 6.6449, 1.3167], [9.2858, 6.6172, 9.2848], [1.3254, 9.2871, 1.3146], [1.3319, 9.2912, 3.9899], [4.0129, 1.3338, 6.6001], [1.3252, 6.6406, 6.6252], [4.0353, 9.3507, 9.3382], [4.055, 9.3704, 6.5723], [6.6288, 1.3132, 9.2602], [1.3018, 3.9701, 9.2847], [3.9717, 6.6408, 1.3146], [3.9926, 6.664, 9.2752], [6.6839, 9.2388, 1.3314], [6.6418, 9.3141, 9.3191], [9.3515, 1.31, 1.3507], [1.3485, 9.308, 9.2752], [3.9233, 1.3683, 1.3314], [5.3759, 0.0603, 0.0919], [7.8527, 2.537, 0.1219], [8.0986, -0.0413, 2.6983], [0.0105, -0.009, -0.0221], [2.656, 2.6692, -0.0146], [5.3067, 5.3259, -0.0221], [7.9848, 7.9714, -0.0146], [2.6204, -0.0078, 2.6464], [5.2743, 2.7828, 2.6984], [7.9926, 5.3496, 2.6526], [5.4096, 0.0941, 5.1661], [7.8824, 2.5667, 5.2103], [7.9703, -0.0166, 7.9714], [-0.0441, 5.2714, -0.0131], [2.6706, 7.9861, -0.022], [0.0342, 2.6769, 2.6526], [2.6327, 5.3373, 2.6546], [5.3079, 7.9359, 2.6464], [0.022, -0.0089, 5.3394], [2.6507, 2.6656, 5.3212], [5.3067, 5.3375, 5.3394], [7.9812, 7.9662, 5.3212], [2.7106, 0.0095, 7.9548], [5.2991, 2.6547, 7.9714], [7.9559, 5.2451, 7.9786], [0.0218, 7.9482, 2.6546], [-0.0348, 5.2807, 5.3279], [2.6811, 7.9965, 5.3237], [-0.0704, 2.6403, 7.9785], [2.6375, 5.3187, 7.9703], [5.3251, 8.0261, 7.9548], [0.0032, 7.953, 7.9703], [6.1262, 0.8105, 2.2373]]}}}}, "for reference, copper's vacancy, calculated alike": {"migration barrier, eV": {"r²SCAN": 0.81, "PBEsol": 0.82, "RPBE": 0.69}, "activation energy, with its formation, eV": {"r²SCAN": 1.96, "PBEsol": 2.07, "RPBE": 1.68}}, "doubts": ["Some of these results are doubtful; see the notes after them."], "notes_on_the_results": {"doubts": ["The potential's search left paths untried or unsettled that might be lower."]}, "run_times": ["r²SCAN relaxation of the crystal, and its stresses in each functional, in our DFT code (3 atoms): 21 s on 16 vCPUs (AMD EPYC).", "r²SCAN relaxation in our DFT code, 7 runs (95 to 96 atoms): 10 to 16 s each on one H200.", "r²SCAN single point, with a search for lower electronic states, in our DFT code, 10 runs (95 to 96 atoms): 17 to 45 s each on one H200.", "PBEsol single point, with a search for lower electronic states, in our DFT code, 10 runs (95 to 96 atoms): 13 to 21 s each on one H200.", "RPBE single point, with a search for lower electronic states, in our DFT code, 10 runs (95 to 96 atoms): 13 to 23 s each on one H200.", "r²SCAN vibrations in our DFT code, 4 runs (95 to 96 atoms): 16 to 1,643 s each on one H200.", "search for forms and paths on a learned potential (95 atoms): 4,270 s on 16 vCPUs (Intel Xeon).", "r²SCAN single points on proposed structures in our DFT code, 8 runs (95 atoms): 19 to 41 s each on one H200.", "r²SCAN climbing-image elastic band in our DFT code, 3 runs (95 atoms): 62 to 129 s each on one H200."]}